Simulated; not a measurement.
{"reaction": "ScHCl2 + AlH3 → ScH2Cl + AlH2Cl", "what": "Exchange of ligands in the gas: Cl on Sc changes places with H on the Al of AlH3.", "about": "One reaction of two uncharged molecules in the gas. The first is a precursor for atomic layer or chemical vapour deposition, a fragment of one or the product of its earlier exchanges, and the other a co-reactant, etchant, by-product or radical that it may meet. Such reactions run where doses overlap, and are only analogues of those on a surface. The reaction was listed by rule, so the same pair may react faster in another way, and its molecules may never have been made. Each is taken as a monomer, though some, such as BH3 and many of Al's, dimerise. Formulas show which atoms are joined, and no multiple bonds.", "method": {"program": "PySCF 2.15.1, in Gaussian basis sets with density fitting. Elements beyond Kr have scalar-relativistic core potentials, and lighter ones no relativity.", "search": "The learned potential OrbMol-v2 searched each molecule's shapes, conformers and spins. It sought the path from random guesses with the bonds half made, and by drawing the free molecules together, and followed each saddle down on both sides. Isomers of one complex are taken to interconvert freely.", "structures": "The lowest few forms of each molecule and the lowest path's saddles were relaxed in ωB97X-D3(BJ), in def2-TZVP with def2-SVP on C and H. So were that path's intermediates, and the reactants' complex and the deepest one where the potential binds them by over 34 kJ/mol, in one whole spin. That functional also gave the harmonic vibrations (by finite differences), the dipoles, the Mayer bond orders and the Hirshfeld charges, whose free atoms are spherical, spin-restricted Hartree–Fock ones.", "energies": "Single points on those structures in def2-TZVPD, with no counterpoise correction. ωB97M-V is the main method, and each molecule has the spin that is lowest in it. Open shells are unrestricted, and so is a singlet saddle, pair's complex or molecule with a partly filled d shell, where ωB97X-D3(BJ) finds that lower. Those states were tested for stability only in that functional, from which the others start. The d⁰ molecules of Cr, Ru and Os were tested too, unless a doubt says otherwise, but are taken as open shells only where all four functionals prefer that by 8 kJ/mol or more, since exact exchange favours it. Other singlet molecules are restricted and untested. r²SCAN has no exact exchange, and usually puts barriers too low. Spin–orbit coupling is left out, but for the levels of free O, OH and halogen atoms, which are from separate first-order PBE0 runs in our DFT code.", "CCSD(T)": "On restricted Hartree–Fock orbitals with a frozen core, in def2-TZVPP, plus MP2's change on going to def2-QZVPP. It isn't extrapolated to a complete basis. Transition metals' outer s and p shells, and the d shells of Ga to Br and In to I, are correlated in these valence bases with no counterpoise correction, which overbinds their saddles and complexes (by up to 26 kJ/mol, or 39%, in a few tests in MP2).", "thermal_terms": "Ideal gases at 1 bar, of rigid rotors with unscaled harmonic vibrations, each in one conformer. The entropy of modes under about 100 cm⁻¹ is damped by Grimme's formula. All the methods share these terms.", "rates": "Transition-state theory from the free reactants over each saddle, with Eckart's tunnelling. That is in series with their meeting, as hard spheres 5 Å across, and with the products' parting, by detailed balance with such a meeting (or for a single product, with its falling apart at kT/h). They're forward rates, in the limit of high pressure, with any complex in a steady state. An error of 10 kJ/mol changes one eightfold at 300 °C. The shared entropies' error can be tenfold too, and isn't in the spread."}, "known_errors": ["Against measurements on small molecules, ωB97M-V missed three of our five marks. Its reaction enthalpies are off by 7 kJ/mol on average (8%) in 27 cases with no transition metal, which passed, and by 20 (24%) in 14 with one, which missed. Its 16 rates of abstraction are off threefold on average, which passed. Its 12 other rates are off twentyfold, and their changes between like cases by 106%, which missed. The worst are its only two of transition metals: Ti(NMe2)4 with NH3 is ten million times too slow, for no known reason, and Fe(CO)4 with H2, which changes spin, 20,000 times too fast. Its 20 activation energies are off by 7 kJ/mol (42%), which missed. In that order CCSD(T), which lacks that Ti case, is off by 6%, 16%, elevenfold, eightfold and 21%. Four more cases have no calculated rate. Nearly all the rates are of silanes and germanes, and none is of Mo, W, Ru, Rh or Ir, nor of an exchange between centres, a silylation, an addition to an oxo or a transfer of O.", "In 47 random cases with a rate, most of them small, a separate search from other random starts gave one over ten times higher in 1 (2%), by 300,000 times, and over ten times lower in 2.", "DFT refines only the potential's lowest saddle for a stage, unless that fails. "], "molecules": {"ScHCl2": {"spin": "singlet", "reacting_bonds": ["Sc–Cl 2.28 Å, order 1.05"], "charges_e": ["Sc +0.71"], "dipole_D": 0.46, "symmetry_number": 2}, "AlH3": {"spin": "singlet", "reacting_bonds": ["Al–H 1.59 Å, order 0.95"], "charges_e": ["Al +0.49"], "dipole_D": 0.0, "symmetry_number": 6}, "ScH2Cl": {"spin": "singlet", "reacting_bonds": ["Sc–H 1.81 Å, order 0.96"], "charges_e": ["Sc +0.72"], "dipole_D": 0.85, "symmetry_number": 2}, "AlH2Cl": {"spin": "singlet", "reacting_bonds": ["Al–Cl 2.10 Å, order 1.18"], "charges_e": ["Al +0.52"], "dipole_D": 1.3, "symmetry_number": 2}}, "reaction_enthalpy_at_298_K_kJ_mol": {"ωB97M-V": 59.7, "PW6B95-D3(BJ)": 65.9, "PBE0-D3(BJ)": 65.9, "r²SCAN-D4": 67.9, "CCSD(T)": 67.5, "range": "8.2 kJ/mol, 13% of their mean size", "signs": "agree"}, "of_which_zero_point_kJ_mol": -1.4, "reaction_entropy_at_298_K_J_mol_K": 11.1, "ωB97M-V_reaction_free_energy_at_1_bar_kJ_mol": {"100 °C": 55.4, "200 °C": 53.9, "300 °C": 52.3, "400 °C": 50.7}, "paths": [{"whole_spin": "singlet", "tries": 64, "path": "The lowest found. A lower one may exist.", "stages": [{"no_barrier": "On the potential the free reactants can fall together into the products' complex with no barrier. ωB97X-D3(BJ) single points at 21 places on that approach, from +0 to -178 kJ/mol over those molecules in their lowest spins, show none over 4 kJ/mol, though one between two of them wouldn't show, and that functional and basis tend to bind more than ωB97M-V does."}], "lowest_complexes_found": [{"what": "the reactants' complex", "enthalpy_over_the_free_reactants_at_298_K_kJ_mol": {"ωB97M-V": -176.4, "PW6B95-D3(BJ)": -188.2, "PBE0-D3(BJ)": -191.1, "r²SCAN-D4": -194.6, "range": "18.2 kJ/mol, 10% of their mean size", "signs": "agree"}, "entropy_at_298_K_J_mol_K": -148.5, "parting": ["Sc–Cl 2.27 Å, order 1.10", "Al–H 1.72 Å, order 0.48"], "forming": ["Sc–H 1.95 Å, order 0.47", "Al–Cl 4.39 Å, order 0.00"], "other_bonds_between_the_two": ["Sc–Al 2.83 Å, order 0.39", "H–Al 1.72 Å, order 0.48"], "charge_on_the_first_reactants_atoms_e": 0.03}]}], "rates": {"no_saddle": "The methods enter only by the reaction's free energy, so their agreement says nothing of the rate's error.", "°C": [100, 200, 300, 400], "log10_rate_constant_cm3_per_molecule_and_s": {"ωB97M-V": [-17.2, -15.3, -14.1, -13.2], "PW6B95-D3(BJ)": [-18.1, -16.0, -14.7, -13.7], "PBE0-D3(BJ)": [-18.0, -16.0, -14.7, -13.7], "r²SCAN-D4": [-18.3, -16.2, -14.9, -13.9], "CCSD(T)": [-18.3, -16.2, -14.8, -13.8], "range": [1.1, 0.9, 0.8, 0.7]}, "ωB97M-V_log10_chance_per_collision": [-7.8, -6.0, -4.9, -4.0], "ωB97M-V_limited_at_300_°C_by": "the products' parting, so this is only a ceiling, and the need to line up can make the real rate far lower"}, "doubts": ["Some of these results are doubtful; see the notes after them."], "notes_on_the_results": {"doubts": ["At 100 °C and 1 bar a complex's free energy in ωB97M-V is 120 kJ/mol under both the free reactants' and the products'. So once collisions have cooled it the pair can be held there, and the products may come far more slowly than this rate, which counts only free reactants."]}, "run_times": ["search over shapes, conformers and spins, with the learned potential OrbMol-v2, 4 runs (4 atoms): 12 to 17 s each on 4 vCPUs (AMD EPYC, Intel Xeon).", "ωB97X-D3(BJ) relaxations and vibrations, and single points in four functionals, in PySCF, 4 runs (4 atoms): 15 to 90 s each on 4 vCPUs (AMD EPYC).", "search for a reaction's path, with the learned potential OrbMol-v2 (8 atoms): 189 s on 16 vCPUs (AMD EPYC).", "ωB97X-D3(BJ) single points along a path, in PySCF (8 atoms): 117 s on 8 vCPUs (AMD EPYC).", "ωB97X-D3(BJ) relaxation of a complex, its vibrations, and single points in four functionals, in PySCF (8 atoms): 184 s on 8 vCPUs (AMD EPYC).", "CCSD(T) in a triple-zeta basis, and MP2 in that and a quadruple-zeta one, in PySCF, 4 runs (4 atoms): 7 to 147 s each on 4 vCPUs (AMD EPYC)."]}